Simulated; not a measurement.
{"property": "how strain changes a point defect's energies", "host": "rutile SnO2", "formula": "SnO2", "defect": "Ru on a site of Sn", "symbol": "Ru_Sn", "method": "Plane-wave PAW DFT, in a supercell of 120 sites with one k-point away from Γ, Gaussian smearing of 0.01 eV and no symmetry, at 0 K and without vibrations, dispersion or spin–orbit coupling. Each charge starts from its own lowest site, structure and spin, which a search of many sites, rebonded shapes and random moves had found in r²SCAN and HSE06, without strain. HSE06 relaxed the atoms to 0.005 eV/Å without strain, and to 0.01 at each strain of the series. DD-r²SCAN and r²SCAN each moved the atoms again, without strain. Each method has its own lattice and elastic constants, and its cutoff's middle is 510 eV in HSE06, 570 eV in DD-r²SCAN and 570 eV in r²SCAN. DD-r²SCAN is a dielectric-dependent global hybrid on r²SCAN, whose 24.3% of exact exchange is the inverse of r²SCAN's optical permittivity. G₀W₀ gives only the slope of the host's gap, on r²SCAN's orbitals and lattice and among 4×4×4 k-points, and warned that its gap or screening isn't converged. Each relaxed cell was searched for lower electronic states, with an open shell's net spin held. A strained one starts from the unstrained structure and magnetic order, so another form may come lower under strain. Dipoles come from the stress less the perfect supercell's, averaged over the defect's own symmetry. Charged formation energies have Kumagai and Oba's correction, with r²SCAN's static permittivity and its slope in the strain. Their dipoles take the band edge's own slope, in place of the program's estimated offset.", "known_error": "Against measurements, and as a share of their mean size, HSE06 missed the volumes of 12 dopants in Si, Ge, GaAs and diamond by 20% on average, the pressure shifts of 16 levels in Si, Ge, GaAs and InP by 19%, and the traceless dipoles of 6 defects in Si and diamond by 26%, with every clear sign right. Most of those levels' shifts are largely the band's own. No other host was checked, and so no oxide or nitride.", "definitions": "Strain and stress are positive in tension. The conventional cell's a lies along x and its b in the plane of x and y, and tensors are listed as xx, yy, zz, yz, xz and xy. The elastic dipole is minus the formation energy's slope in the strain, with the atoms' chemical potentials fixed. The relaxation volume is that energy's slope in the pressure, where 1 Å³ is 6.24 meV/GPa. It's the crystal's change of volume at a fixed number of sites. An atom's listed neighbours are only its nearest, and may leave out bonds that are over about a tenth longer. A charged defect's values depend on where its electrons go, and have the Fermi level tied to the valence band's top unless they name the conduction band. Where a strain splits either edge, dipoles and slopes take its mean, while the series takes the highest valence state and the lowest conduction one. Under biaxial strain the crystal is a film on the named plane with a free face, and under uniaxial stress a bar along the named direction with free sides, both by linear elasticity. The values hold only for the printed form and its copies under the host's symmetry. Any form on an unlike site or along an unlike bond wasn't strained, though it can lie close in energy and have slopes of the other sign.", "notes": ["All the methods share a supercell and k-point that needn't have the host's symmetry. Where an unpaired electron has nearly equal orbitals to choose from, that can pick one or turn the dipole."], "host_crystal": {"space_group": "P4_2/mnm", "a_b_c_Å": {"HSE06": [4.755, 4.755, 3.188], "DD-r²SCAN": [4.721, 4.721, 3.172], "r²SCAN": [4.76, 4.76, 3.201]}, "volume_per_atom_Å3": {"HSE06": 12.01, "DD-r²SCAN": 11.78, "r²SCAN": 12.08}, "bulk_modulus_GPa": {"HSE06": 206, "DD-r²SCAN": 227, "r²SCAN": 203}, "elastic_constants_in_HSE06_GPa": {"C11": 259, "C12": 173, "C13": 155, "C33": 454, "C44": 101, "C66": 206}, "band_gap_eV": {"HSE06": 2.94, "DD-r²SCAN": 4.32, "r²SCAN": 1.78}, "gap_under_pressure_meV_per_GPa": {"HSE06": 55.0, "DD-r²SCAN": 53.7, "r²SCAN": 53.5, "G₀W₀": 69.0}, "dipole_to_add_per_unit_charge_for_the_conduction_band_in_HSE06_eV": [10.5, 10.5, 15.2, 0.0, 0.0, 0.0]}, "states": [{"charge": 1, "net_spin_μB": 3, "structure_in_HSE06": {"point_group_within_0.04_Å": "mmm", "in_words": "One Ru has 6 O at 1.95 to 1.97 Å, and lies on a site of Sn, which in the perfect crystal has 6 neighbours at a mean 2.06 Å. The largest moments, in μB, are 2.12 on Ru, 0.13 on O, 0.13 on O and 0.13 on O.", "nearest_atoms_Å": ["Ru 0.00 0.00 0.00", "O -0.89 0.89 1.49", "O 0.89 -0.89 -1.49", "O 0.89 -0.89 1.49", "O -0.89 0.89 -1.49", "O -1.39 -1.40 0.00", "O 1.39 1.40 0.00"]}, "Bader_charges_and_volumes_in_HSE06": "Ru +2.29 e and 9.9 Å³; the perfect host's O -1.32 e and 13.1 Å³; the perfect host's Sn +2.64 e and 9.8 Å³", "elastic_dipole_eV": {"HSE06": [-6.7, -6.7, -8.2, 0.0, 0.0, -2.8], "DD-r²SCAN": [-7.0, -7.0, -8.1, 0.0, 0.0, -2.7], "r²SCAN": [-6.2, -6.2, -7.2, 0.0, 0.0, -2.5]}, "relaxation_volume_Å3": {"HSE06": -5.4, "DD-r²SCAN": -5.1, "r²SCAN": -5.0}, "relaxation_volume_with_the_Fermi_level_at_the_conduction_band_Å3": {"HSE06": 3.4, "DD-r²SCAN": 3.5, "r²SCAN": 3.6}, "slopes_of_the_formation_energy": {"meV_per_%_of_biaxial_strain": {"(0 0 1)": {"HSE06": 77, "DD-r²SCAN": 84, "r²SCAN": 74}}, "meV_per_%_of_strain_under_uniaxial_stress": {"[1 0 0]": {"HSE06": 16, "DD-r²SCAN": 17, "r²SCAN": 15}}}}, {"charge": 0, "net_spin_μB": 2, "structure_in_HSE06": {"point_group_within_0.04_Å": "mmm", "in_words": "One Ru has 6 O at 1.98 to 2.00 Å, and lies on a site of Sn, which in the perfect crystal has 6 neighbours at a mean 2.06 Å. The largest moments, in μB, are 1.53 on Ru.", "nearest_atoms_Å": ["Ru 0.00 0.00 0.00", "O -1.40 -1.40 0.00", "O 1.40 1.40 0.00", "O -0.90 0.90 1.55", "O 0.90 -0.90 -1.55", "O 0.90 -0.90 1.55", "O -0.90 0.90 -1.55"]}, "Bader_charges_and_volumes_in_HSE06": "Ru +2.01 e and 10.8 Å³", "elastic_dipole_eV": {"HSE06": [-6.1, -6.1, -5.0, 0.0, 0.0, -0.1], "DD-r²SCAN": [-6.1, -6.1, -4.7, 0.0, 0.0, -0.2], "r²SCAN": [-5.5, -5.5, -4.1, 0.0, 0.0, 0.0]}, "relaxation_volume_Å3": {"HSE06": -4.6, "DD-r²SCAN": -4.1, "r²SCAN": -4.1}, "slopes_of_the_formation_energy": {"meV_per_%_of_biaxial_strain": {"(0 0 1)": {"HSE06": 88, "DD-r²SCAN": 90, "r²SCAN": 81}}, "meV_per_%_of_strain_under_uniaxial_stress": {"[1 0 0]": {"HSE06": 18, "DD-r²SCAN": 18, "r²SCAN": 16}}}}], "levels": [{"transition": "(+1/0)", "above_the_valence_band_eV": {"HSE06": 1.37, "DD-r²SCAN": 1.93, "r²SCAN": 0.82}, "growth_of_its_distance_from_the_valence_band_meV_per_GPa": {"HSE06": 5, "DD-r²SCAN": 6, "r²SCAN": 6}, "growth_of_its_distance_from_the_conduction_band_meV_per_GPa": {"HSE06": 50, "DD-r²SCAN": 48, "r²SCAN": 48}}], "agreement_of_the_methods": "Each of the defect's volumes and slopes has 3 methods. Of the 9 that aren't close to zero, they agree on every sign, and their range is a median 11% of the largest size. They agree on the order of the charges' volumes.", "series_in_HSE06": {"hydrostatic_pressure": {"volume_change_%": [-1.5, 0.0, 1.5], "pressure_GPa": [3.22, 0.0, -2.96], "band_gap_eV": [3.117, 2.944, 2.778], "charge_+1": {"change_in_formation_energy_meV": [-105, 0, 99], "the_same_at_the_conduction_band_meV": [68, 0, -67], "mean_distance_from_Ru_to_its_6_nearest_O_Å": [1.947, 1.955, 1.962]}, "charge_0": {"change_in_formation_energy_meV": [-90, 0, 87], "mean_distance_from_Ru_to_its_6_nearest_O_Å": [1.988, 1.997, 2.005]}, "(+1/0)_above_the_valence_band_eV": [1.388, 1.373, 1.361]}, "biaxial_strain_on_(0 0 1)": {"strain_%": [-2.0, -1.0, 0.0, 1.0, 2.0], "stress_GPa": [-6.99, -3.38, 0.0, 3.14, 6.02], "volume_change_per_unit_strain": 1.32, "band_gap_eV": [3.184, 3.058, 2.944, 2.844, 2.76], "rise_of_the_valence_top_beyond_its_mean_slope_meV": [-8, -2, 0, -2, -9], "charge_+1": {"change_in_formation_energy_meV": [-174, -81, 0, 70, 125], "the_same_at_the_conduction_band_meV": [66, 33, 0, -31, -59], "mean_distance_from_Ru_to_its_6_nearest_O_Å": [1.944, 1.949, 1.955, 1.96, 1.965]}, "charge_0": {"change_in_formation_energy_meV": [-182, -90, 0, 86, 168], "mean_distance_from_Ru_to_its_6_nearest_O_Å": [1.984, 1.99, 1.997, 2.003, 2.008]}, "(+1/0)_above_the_valence_band_eV": [1.364, 1.365, 1.373, 1.39, 1.416]}, "uniaxial_stress_along_[1 0 0]": {"strain_%": [-1.0, 0.0, 1.0], "stress_GPa": [-1.34, 0.0, 1.36], "volume_change_per_unit_strain": 0.27, "band_gap_eV": [2.968, 2.944, 2.923], "charge_+1": {"change_in_formation_energy_meV": [-19, 0, 13], "the_same_at_the_conduction_band_meV": [5, 0, -8], "mean_distance_from_Ru_to_its_6_nearest_O_Å": [1.954, 1.955, 1.956]}, "charge_0": {"change_in_formation_energy_meV": [-18, 0, 18], "mean_distance_from_Ru_to_its_6_nearest_O_Å": [1.995, 1.997, 1.998]}, "(+1/0)_above_the_valence_band_eV": [1.374, 1.373, 1.378]}}, "run_times": ["HSE06 relaxation and search for lower states of the perfect supercell, in the DFT code (120 atoms): 27 s on one H200.", "HSE06 relaxation and search for lower states, in the DFT code, 2 runs (120 atoms): 26 to 32 s each on one H100.", "HSE06 relaxations and searches for lower states under strain of the perfect supercell, in the DFT code, 2 runs (120 atoms): 42 to 43 s each on one H200.", "HSE06 relaxations and searches for lower states under strain of the perfect supercell, in the DFT code (120 atoms): 67 s on one H100.", "HSE06 relaxations and searches for lower states under strain, in the DFT code, 2 runs (120 atoms): 144 to 169 s each on one H100.", "DD-r²SCAN relaxation and search for lower states of the perfect supercell, in the DFT code (120 atoms): 31 s on one H200.", "DD-r²SCAN relaxation and search for lower states, in the DFT code, 2 runs (120 atoms): 37 to 66 s each on one H100.", "r²SCAN relaxation and search for lower states of the perfect supercell, in the DFT code (120 atoms): 69 s on 8 vCPUs (AMD EPYC).", "r²SCAN relaxation and search for lower states, in the DFT code, 2 runs (120 atoms): 218 to 249 s each on 8 vCPUs (Intel Xeon)."]}